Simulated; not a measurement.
{"formula": "RbAuPaSe3", "space_group": "Cmcm", "property": "orbital make-up of the electronic states", "method": {"name": "r²SCAN+rVV10, with Löwdin's projections of the states", "program": "our DFT code", "known_error": "In our tests on 61 crystals, our DFT code and VASP agreed within 0.05 eV on a centre and 1 point on a share nine times in ten, but another choice of orbitals often changes a share by 10 to 60% of itself, and typically moves a centre by 0.1 eV, or by 0.3 for an early metal's d and 0.7 for a metal's p."}, "notes": ["Our DFT code projects the states on free atoms' orbitals, made orthogonal by Löwdin's method, and our own script averages over energy, so counts and shares are approximate.", "A shell's centre is the mean energy of the middle 80% of its filled states, over all its element's atoms, and its marks are the means around their 10% and 90% points. Its count includes its share of the bonds, so a formally empty shell has one too.", "Energies are from the valence-band top, and states are counted down to −12 eV, or −17 for Rb 4p, Pa 6d and Se 4p. A shell may have gaps between its marks, so its centre is a mean and needn't be a level. Weight in a distant band can pull a mark far out, and the centre too.", "In reality the 5f states of Pa are much changed by spin–orbit coupling and by correlation, which are left out, so their figures are only a rough guide.", "The shares of the highest filled and the lowest empty state are means over any states that are degenerate with them. Those within 0.3 eV can differ, since a flatter band nearby can outweigh that state.", "The rest of the states lies in shells that aren't named, such as most elements' outer s, or in no orbital, as between the atoms. Most metals' empty p shells aren't projected on, so their neighbours' counts and shares take in part of that weight.", "The d shell of Pa is wide enough to take in part of the neighbours' states, so its weight in the filled states can be too high.", "These states are calculated without spin–orbit coupling, which would split Au 5d, Rb 4p and Se 4p.", "The remaining notes are on the crystal's structure and ground state.", "Few compounds of Pa have been made, so a missing competing phase is likelier than usual.", "A partly filled 5f shell has several states in r²SCAN, and a calculation can end in one that is up to 0.1 eV per atom above the lowest, with another gap and another ranking of the magnetic orders.", "r²SCAN puts the filled 5f levels of protactinium too high and the empty ones too low, so the real gap may be much wider than r²SCAN's.", "With spin–orbit coupling a gap in r²SCAN+rVV10 is usually too narrow, so it needn't be nearer the real one than the gap without.", "r²SCAN+rVV10 can choose the wrong magnetic order, or give one to a crystal that really has none."], "caution": "The crystal's structure or ground state is in some doubt; see the notes after the results.", "structure": {"cell": {"a": 4.225, "b": 14.919, "c": 10.817}, "sites": [["Rb", "4c", 0, 0.2516, 0.25], ["Au", "4c", 0, 0.5435, 0.25], ["Pa", "4a", 0, 0, 0], ["Se", "4c", 0, 0.9323, 0.25], ["Se", "8f", 0, 0.3705, 0.544]], "relaxed_in": "r²SCAN+rVV10", "starting_structure": "a guess, made by putting other elements into another crystal's structure, and relaxing or resizing it with learned potentials"}, "values": {"filled_shells": {"Rb 4p": {"electrons_per_atom": 6.0, "centre_eV": -11.82, "lower_mark_eV": -11.9, "upper_mark_eV": -11.7}, "Au 5d": {"electrons_per_atom": 9.6, "centre_eV": -4.66, "lower_mark_eV": -5.7, "upper_mark_eV": -2.1}, "Pa 6d": {"electrons_per_atom": 2.5, "centre_eV": null, "lower_mark_eV": null, "upper_mark_eV": -2.3}, "Pa 5f": {"electrons_per_atom": 1.9, "centre_eV": -0.97, "lower_mark_eV": -3.3, "upper_mark_eV": 0.0}, "Se 4p": {"electrons_per_atom": 4.6, "centre_eV": -3.4, "lower_mark_eV": -5.6, "upper_mark_eV": -1.7}}, "shares_within_0.3_eV_of_the_valence_band_top_percent": {"Pa 5f": 97, "Se 4p": 1, "Au 5d": 1}, "shares_within_0.3_eV_of_the_conduction_band_bottom_percent": {"Pa 5f": 81, "Pa 6d": 7, "Se 4p": 6, "Au 5d": 1, "the rest": 5}, "shares_of_the_highest_filled_state_percent": {"Pa 5f": 97, "Se 4p": 2, "Au 5d": 1}, "shares_of_the_lowest_empty_state_percent": {"Pa 5f": 77, "Pa 6d": 15, "Se 4p": 4, "Au 5d": 1, "the rest": 3}}, "ground_state": {"method": "r²SCAN+rVV10", "program": "our DFT code", "energy_above_hull_meV_per_atom": 48, "magnetic_order": "antiferromagnetic"}, "notes_on_the_results": {"notes": ["Part of Pa 6d lies far down, among the s bands, which pull its lower mark down to −13.5 eV, and can pull its centre too, which comes out at −4.92 eV, so neither is given as a value.", "The highest energy at which Rb 4p holds most of the states is −11.67 eV, and the next band begins 5.15 eV above that.", "The remaining notes are on the crystal's structure and ground state.", "The ground state's moments on protactinium are the spins alone, without the orbital moments that spin–orbit coupling brings. The real moments on protactinium, and their order, may be quite different, or they may vanish.", "The ground state's band edges weren't searched for again with spin–orbit coupling, so its gap with that may be too wide."]}, "run_times": {"this_property": ["Our DFT code, r²SCAN+rVV10 single point with density of states (24 atoms, 48 k-points, 280-point k-mesh for the density of states, spin-polarised): 15 min on 32 vCPUs (Intel Xeon)."]}}